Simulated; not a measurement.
{"formula": "Mg2Ir2Sn", "space_group": "C2/c", "property": "orbital make-up of the electronic states", "method": {"name": "r²SCAN, with Löwdin's projections of the states", "program": "our DFT code", "known_error": "In our tests on 61 crystals, our DFT code and VASP agreed within 0.05 eV on a centre and 1 point on a share nine times in ten, but another choice of orbitals often changes a share by 10 to 60% of itself, and typically moves a centre by 0.1 eV, or by 0.3 for an early metal's d and 0.7 for a metal's p."}, "notes": ["Our DFT code projects the states on free atoms' orbitals, made orthogonal by Löwdin's method, and our own script averages over energy, so counts and shares are approximate.", "A shell's centre is the mean energy of the middle 80% of its filled states, over all its element's atoms, and its marks are the means around their 10% and 90% points. Its count includes its share of the bonds, so a formally empty shell has one too.", "Energies are from the Fermi level, and states are counted down to −12 eV, or −17 for Sn 5s and Sn 5p. A shell may have gaps between its marks, so its centre is a mean and needn't be a level. Weight in a distant band can pull a mark far out, and the centre too.", "Densities of states are of both spins, and are converged to about 5%, except beside narrow peaks and in dips. Those at the Fermi level are averaged over about 0.1 eV, so beside a steep edge they take in its tail.", "The rest of the states lies in shells that aren't named, such as most elements' outer s, or in no orbital, as between the atoms. Most metals' empty p shells aren't projected on, so their neighbours' counts and shares take in part of that weight.", "These states are calculated without spin–orbit coupling, which would split Ir 5d and Sn 5p."], "values": {"filled_shells": {"Ir 5d": {"electrons_per_atom": 8.4, "centre_eV": -2.58, "lower_mark_eV": -4.5, "upper_mark_eV": -0.9}, "Sn 5s": {"electrons_per_atom": 1.5, "centre_eV": -8.06, "lower_mark_eV": -9.6, "upper_mark_eV": -2.6}, "Sn 5p": {"electrons_per_atom": 3.1, "centre_eV": -3.82, "lower_mark_eV": -6.0, "upper_mark_eV": -1.0}}, "states_at_the_fermi_level_per_eV_per_atom": 0.2, "mean_states_per_eV_per_atom_in_ranges_from_the_fermi_level": {"−1.5 to 0 eV": 0.65, "−0.3 to 0 eV": 0.39, "0 to 0.3 eV": 0.24, "0 to 1.5 eV": 0.35}, "shares_at_the_fermi_level_percent": {"Ir 5d": 59, "Sn 5p": 18, "Sn 5s": 1, "the rest": 22}, "states_at_the_fermi_level_per_eV_per_atom_of_its_element": {"Ir 5d": 0.29, "Sn 5s": 0.013, "Sn 5p": 0.18}}, "structure": {"cell": {"a": 9.941, "b": 5.124, "c": 7.718, "beta": 107.01}, "sites": [["Mg", "8f", 0.1523, 0.1587, 0.153], ["Ir", "8f", 0.1386, 0.3382, 0.5137], ["Sn", "4e", 0, 0.6509, 0.25]], "relaxed_in": "r²SCAN", "starting_structure": "a guess, made by putting other elements into a known structure and scaling its cell"}, "ground_state": {"method": "r²SCAN", "program": "our DFT code", "energy_above_hull_meV_per_atom": 102, "magnetic_order": "none"}, "notes_on_the_results": {"notes": ["Within 1.5 eV of the Fermi level the density of states, per eV and atom and averaged over about 0.1 eV, is highest (1.16) at the lower end of that range. Within 1.5 eV of the Fermi level it is lowest (0.19) at +0.05 eV."]}, "run_times": {"this_property": ["Our DFT code, r²SCAN single point with density of states (10 atoms, 320 k-points, 2,025-point k-mesh for the density of states): 30 s on 16 vCPUs (AMD EPYC)."]}}